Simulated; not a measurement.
{"film": "amorphous In–Ga oxide (In:Ga = 2:1)", "defect": "an added N₂ molecule", "series": "N₂ molecules in amorphous In–Ga oxide (In:Ga = 2:1), from site to site", "method": "Plane-wave PAW DFT in our DFT code, at the one k-point (¼, ¼, ¼) and at the film's own fixed lattice. r²SCAN found the structures, with the middle of a smooth cutoff at 330 eV in the searches and then at 540 eV. HSE06, DD-PBE0 and HISS are single points at those structures, at 510 eV. DD-PBE0 has 1/ε∞ = 0.259 of exact exchange, by the film's calculated ε∞, and HISS is a double range-separated hybrid. An even number of electrons was relaxed without spin, and then tested for a lower magnetic state in r²SCAN, but not in the hybrids. \"HSE06, relaxed\" is no single point, but has each structure converged again in HSE06. At each charge DFT relaxed starting structures about the site. Where a first round of those gave a form of the wanted sort, with an even number of electrons, a learned potential proposed more. The lowest form of that sort was taken, which needn't be the lowest in the cell. Where hops were searched, it then settled, step by step, into any lower minimum that it reaches with its charge kept, either over less than 0.2 eV or, if that minimum is no hop away, by a way no higher than its lowest hop. The film wasn't annealed about it. Only whole, neutral N₂ was searched. The first starts lay within about 3.5 Å of the chosen O, and were followed wherever they relaxed to. No dispersion correction was added, which would lower a molecule's energy in the film. Its turning and rattling are treated as harmonic vibrations, which is crude in a wide void. A hop moves the defect by over 1.5 Å, or changes which anions are bonded to each other. It keeps its charge all the way, and in r²SCAN has a barrier back of at least 0.15 eV. Ways on which the charge leaves for a band weren't aimed at, and don't count. A hop may only cross the void that it's in, and leaving that can take several times as much, so the lowest doesn't show how mobile it is. It starts beside its cell's widest void, so the barriers to leaving that are probably higher than those between narrower places. A hop's barrier is r²SCAN's highest saddle over the start, with no zero-point energy or correction for images. Where it has several, those within 0.1 eV of that one were tested too, and some lower ones, as where its prefactor is large. Its rate adds the waiting time over any of them that lengthens the wait by a quarter or more in some method. An untested one may still be the slowest. A rate is along that one way, and counts no time in any minimum but the start. A hop's end may fall further. A single hop may be undone, so these aren't the activation energies of diffusion. Climbing-image nudged elastic bands (NEBs) ran towards the likeliest neighbouring minima. A saddle was sought at each hump, and any that converged was relaxed down both sides, until saddles, or NEBs with no hump, joined the two ends, or a few rounds had run. The lowest hops found are given, with each sort of end in turn. Rates are from harmonic transition-state theory with quantum modes and no thermal expansion, times Skodje and Truhlar's tunnelling factor for a parabolic barrier. A prefactor is one saddle's rate divided by exp(−barrier/kT), so it includes the zero-point energy, which the barrier leaves out. Every method's rate has r²SCAN's prefactor, in which any other mode within 15 cm⁻¹ of zero counts as 15. The modes are the whole cell's, at the lower cutoff. Structures and charges are r²SCAN's. A way that was still unjoined after a few rounds of NEBs was dropped, unless those put it under every joined hop, in which case more were run. In, Ga and Zn count as bonded to O, F or N within 2.65, 2.35 and 2.5 Å, and to Cl within 0.35 more. Two anions are bonded within 2.1 Å, or 2.3 with Cl. A metal's count of O leaves out an added O₂. Its bond to O is broken or made if it passes that length by 0.15 Å on both sides.", "film's_making": "The film is modelled by 8 cubic, periodic and stoichiometric cells of 180 atoms, with no surface and no hydrogen of their own. A learned potential cooled each from a melt, at 10 K/ps from 1,900 to 700 K, at no pressure. r²SCAN relaxed the cells to zero pressure, though a cube keeps a shear stress of about 1 GPa, and aged them: it put a vacancy (neutral, and +2) or a proton at each O, or a hydride beside each metal atom, relaxed, undid that and relaxed again, and kept any form that was over 0.04 eV lower with no O–O or metal–metal bond. A wider search can still find lower ones. A sputtered or ALD film isn't made so, and its structure may differ.", "known_errors": "At 14 sites of seven such defects in two compositions, r²SCAN's search was repeated with about twice the starts and paths. Two, of F and Cl in an O's place, found lower starts and hadn't ended. Of the others' 14 lowest barriers, eight stayed within 0.05 eV, and six fell, by 3 to 23%, so a lower hop is often missed. Converged again in cells four times as large, in r²SCAN at the lower cutoff, 13 barriers moved by 0.06 eV (root mean square; 4% of their mean), and one of them by about 20%. Another, which moves 26 atoms, didn't converge there. At the same structures, 94 r²SCAN barriers, none of them O₂'s, differed in VASP by 0.05 eV (root mean square; 4% of their mean), and the oxide ion's by 9%. Against the RPA at the same structures, 131 barriers of F, Cl, N₂ and the oxide ion differed by 8% in r²SCAN, 4% in HSE06, 5% in DD-PBE0 and 14% in HISS (root mean squares, over their mean of 1.3 eV). These defects' prefactors weren't tested, and nor was the harmonic approximation.", "lab_check": "We know of no measured barrier or rate that is surely this defect's, so these values are unchecked.", "cell": {"atoms": "In48 Ga24 O108", "side_Å": 13.25, "film's_density_g/cm³": 6.44}, "site": "cell 1, site 98, an O that was chosen beside its cell's widest void", "charges": [{"charge": "0", "start": {"it_is": "an N₂ molecule", "bonds": ["N–N at 1.098 Å"], "its_anions": [{"atom": "N", "its_metals_(and_how_many_O_each_has)": "Ga at 2.32 Å (4 O)", "Bader_charge_e": -0.09}, {"atom": "N", "its_metals_(and_how_many_O_each_has)": "In at 2.41 Å (5 O)", "Bader_charge_e": -0.05}]}, "search": "12 relaxations at neighbouring places, 13 NEBs and 13 saddles, some of which may be the same", "hops": [{"hop": "N₂ moves to another place", "its_move_Å": 4.02, "saddles_on_the_way": 1, "film's_change": {"furthest_move": "N by 4.34 Å", "move_over_0.5_Å": "2 N, 3 O and 1 In", "bonds_broken": "1 In–O", "bonds_made": "1 In–O"}, "saddle": {"its_unstable_mode_moves_most": "N", "bonds": ["N–N at 1.101 Å"], "its_anions": [{"atom": "N", "its_metals_(and_how_many_O_each_has)": "In at 2.49 Å (5 O)", "Bader_charge_e": -0.11}, {"atom": "N", "its_metals_(and_how_many_O_each_has)": "none", "Bader_charge_e": -0.03}], "atoms_within_3.5_Å_of_the_moving_N_xyz": "N 0.00 0.00 0.00; N -0.56 0.64 -0.70; O 2.07 0.20 -1.05; O -1.66 0.17 1.66; O -1.87 -1.54 -1.02; In -1.27 2.18 1.12; In 2.44 -1.35 0.43; O 0.46 2.78 0.12; Ga 1.02 -0.19 -2.63; O 0.81 -2.70 0.45; Ga -2.83 -0.95 0.50; In -0.38 -2.96 -1.27; O -0.70 -0.01 -3.25; In 2.43 2.29 -0.40; O 1.07 -2.03 -2.47", "imaginary_wavenumber_cm⁻¹": 97}, "end": {"it_is": "an N₂ molecule", "bonds": ["N–N at 1.098 Å"], "its_anions": [{"atom": "N", "its_metals_(and_how_many_O_each_has)": "none", "Bader_charge_e": -0.12}, {"atom": "N", "its_metals_(and_how_many_O_each_has)": "In at 2.45 Å (6 O)", "Bader_charge_e": -0.02}]}, "end_over_the_start_eV": {"r²SCAN": 0.53, "HSE06": 0.65, "DD-PBE0": 0.65, "HISS": 0.81, "HSE06, relaxed": 0.63}, "barrier_eV": {"r²SCAN": 1.43, "HSE06": 1.48, "DD-PBE0": 1.49, "HISS": 1.64}, "barrier's_range_across_methods": {"eV": 0.21, "percent_of_their_mean": 14}, "zero-point_change_eV": -0.03, "rates": {"100 °C": {"prefactor_THz": 37.0, "log10_of_the_rate_per_second": {"r²SCAN": -5.7, "HSE06": -6.5, "DD-PBE0": -6.6, "HISS": -8.5}, "range_in_decades": 2.8}, "250 °C": {"prefactor_THz": 32.0, "log10_of_the_rate_per_second": {"r²SCAN": -0.3, "HSE06": -0.8, "DD-PBE0": -0.8, "HISS": -2.3}, "range_in_decades": 2.0}, "400 °C": {"prefactor_THz": 30.0, "log10_of_the_rate_per_second": {"r²SCAN": 2.8, "HSE06": 2.4, "DD-PBE0": 2.3, "HISS": 1.2}, "range_in_decades": 1.6}}, "notes": ["At the saddle, relaxing in HSE06 led to another structure, with a move of 0.6 Å, so that has no value."]}], "barriers_of_the_other_hops_that_were_found,_in_r²SCAN_at_the_lower_cutoff_eV": [1.51, 1.65, 2.97]}], "note_on_the_runs": "A run of rough relaxations has up to four, with the time of all and the steps of the longest.", "run_times": ["rough r²SCAN relaxations of a search, in our DFT code, 3 runs (182 atoms): 1,061 to 1,672 s each on 4 vCPUs (AMD EPYC, Intel Xeon).", "rough r²SCAN bands, with their saddles and descents, in our DFT code, 13 runs (182 atoms): 507 to 5,813 s each on 4 vCPUs (AMD EPYC, AMD EPYC 9755).", "r²SCAN saddle search and single point, in our DFT code (182 atoms): 296 s on 8 vCPUs (AMD EPYC).", "single points in HSE06, DD-PBE0, HISS, with the search for lower states, in our DFT code, 2 runs (182 atoms): 41 s each on one H100.", "HSE06 saddle search and single point, in our DFT code (182 atoms): 58 s on one H100.", "r²SCAN relaxation and single point, in our DFT code (182 atoms): 255 s on 8 vCPUs (AMD EPYC).", "HSE06 relaxation and single point, in our DFT code (182 atoms): 24 s on one H100.", "the whole cell's rough r²SCAN force constants, by finite differences, in our DFT code, 2 runs (182 atoms): 233 to 250 s each on one H100."]}